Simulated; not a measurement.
{"reaction": "HfCpCl3 + SiCl(OSiH3)3 → HfCl4 + Si(OSiH3)3(cyclo[CHCHCHCHCH])", "site": "SiCl(OSiH3)3 stands for a chloride. The surface is silica.", "what": "Exchange. It breaks Hf–C and Si–Cl, and makes Hf–Cl and Si–C.", "abbreviations": {"Cp": "cyclopentadienyl, C5H5"}, "about": "In area-selective deposition, unwanted growth often starts at a few sites or flaws of the surface that should stay bare. This is one first reaction at such a site, of a precursor, a fragment of one, an inhibitor, a co-reactant or a by-product. The second reactant is a small molecule that stands for one site of a surface, and its other groups only cap the bonds that would go on into the solid. It's free in the gas, so it lacks the solid's stiffness, crowding and neighbouring sites, and a cap that bends round and binds can set a value or a trend. Each molecule is taken as a monomer, though some dimerise, as many of Al's do. The entropies and rates are those of two free molecules, so they don't give a chance of sticking to a surface. The reaction was listed by rule, so the same pair may react faster in another way, and its molecules may never have been made. A complex may be held by a cap, and needn't be the lowest. Formulas show which atoms were joined at the start, and no multiple bonds.", "method": {"program": "PySCF 2.15.1, in Gaussian basis sets with density fitting. Elements beyond Kr have scalar-relativistic core potentials, and lighter ones no relativity.", "search": "The learned potential OrbMol-v2 searched each molecule's shapes, conformers and spins. It sought the path from random guesses with the bonds half made, and by drawing the free molecules together, and followed each saddle down on both sides. Isomers of one complex are taken to interconvert freely.", "structures": "The lowest few forms of each molecule and the lowest path's saddles were relaxed in ωB97X-D3(BJ), in def2-TZVP with def2-SVP on C and H. So were that path's intermediates, and the reactants' complex and the deepest one where the potential binds them by over 34 kJ/mol, in one whole spin. That functional also gave the harmonic vibrations (by finite differences), the dipoles, the Mayer bond orders and the Hirshfeld charges, whose free atoms are spherical, spin-restricted Hartree–Fock ones.", "energies": "Single points on those structures in def2-TZVPD, with no counterpoise correction. ωB97M-V is the main method, and each molecule has the spin that is lowest in it. Open shells are unrestricted, and so is a singlet saddle, pair's complex or molecule with a partly filled d shell, where ωB97X-D3(BJ) finds that lower. Those states were tested for stability only in that functional, from which the others start. The d⁰ molecules of Cr, Ru and Os were tested too, unless a doubt says otherwise, but are taken as open shells only where all four functionals prefer that by 8 kJ/mol or more, since exact exchange favours it. Other singlet molecules are restricted and untested. r²SCAN has no exact exchange, and usually puts barriers too low. Spin–orbit coupling is left out, but for the levels of free O, OH and halogen atoms, which are from separate first-order PBE0 runs in our DFT code.", "thermal_terms": "Ideal gases at 1 bar, of rigid rotors with unscaled harmonic vibrations, each in one conformer. The entropy of modes under about 100 cm⁻¹ is damped by Grimme's formula. All the methods share these terms.", "rates": "Transition-state theory from the free reactants over each saddle, with Eckart's tunnelling. That is in series with their meeting, as hard spheres 5 Å across, and with the products' parting, by detailed balance with such a meeting (or for a single product, with its falling apart at kT/h). They're forward rates, in the limit of high pressure, with any complex in a steady state. An error of 10 kJ/mol changes one eightfold at 300 °C. The shared entropies' error can be tenfold too, and isn't in the spread."}, "known_errors": ["Against measurements on small molecules, ωB97M-V missed three of our five marks. Its reaction enthalpies are off by 7 kJ/mol on average (8%) in 27 cases with no transition metal, which passed, and by 20 (24%) in 14 with one, which missed. Its 16 rates of abstraction are off threefold on average, which passed. Its 12 other rates are off twentyfold, and their changes between like cases by 106%, which missed. The worst are its only two of transition metals: Ti(NMe2)4 with NH3 is ten million times too slow, for no known reason, and Fe(CO)4 with H2, which changes spin, 20,000 times too fast. Its 20 activation energies are off by 7 kJ/mol (42%), which missed. In that order CCSD(T), which lacks that Ti case, is off by 6%, 16%, elevenfold, eightfold and 21%. Four more cases have no calculated rate. Nearly all the rates are of silanes and germanes, and none is of Mo, W, Ru, Rh or Ir, nor of an exchange between centres, a silylation, an addition to an oxo or a transfer of O.", "In 47 random cases with a rate, most of them small, a separate search from other random starts gave one over ten times higher in 1 (2%), by 300,000 times, and over ten times lower in 2.", "DFT refines only the potential's lowest saddle for a stage, unless that fails. ", "No site's model was checked against a measurement on a surface. So a small difference between two sites may be chance."], "molecules": {"HfCpCl3": {"spin": "singlet", "reacting_bonds": ["Hf–C 2.47 Å, order 0.37; summed over that group's 5 donor atoms, 1.82"], "charges_e": ["Hf +0.56"], "dipole_D": 4.32, "symmetry_number": 1}, "SiCl(OSiH3)3": {"spin": "singlet", "reacting_bonds": ["Si–Cl 2.06 Å, order 1.12"], "charges_e": ["Si +0.57"], "dipole_D": 0.12, "symmetry_number": 3}, "HfCl4": {"spin": "singlet", "reacting_bonds": ["Hf–Cl 2.31 Å, order 1.17"], "charges_e": ["Hf +0.66"], "dipole_D": 0.0, "symmetry_number": 12}, "Si(OSiH3)3(cyclo[CHCHCHCHCH])": {"spin": "singlet", "reacting_bonds": ["Si–C 1.87 Å, order 0.98"], "charges_e": ["Si +0.56"], "dipole_D": 0.71, "symmetry_number": 1}}, "reaction_enthalpy_at_298_K_kJ_mol": {"ωB97M-V": 89.2, "PW6B95-D3(BJ)": 91.4, "PBE0-D3(BJ)": 83.6, "r²SCAN-D4": 78.2, "range": "13.2 kJ/mol, 15% of their mean size", "signs": "agree"}, "of_which_zero_point_kJ_mol": -2.1, "reaction_entropy_at_298_K_J_mol_K": -25.3, "ωB97M-V_reaction_free_energy_at_1_bar_kJ_mol": {"100 °C": 98.2, "200 °C": 100.0, "300 °C": 101.7, "400 °C": 103.2}, "paths": [{"whole_spin": "singlet", "tries": 224, "path": "The lowest found. A lower one may exist.", "stages": [{"imaginary_mode_cm-1": "134i", "enthalpy_over_the_free_reactants_at_298_K_kJ_mol": {"ωB97M-V": 190.6, "PW6B95-D3(BJ)": 172.8, "PBE0-D3(BJ)": 190.3, "r²SCAN-D4": 196.3, "range": "23.5 kJ/mol, 13% of their mean size", "signs": "agree"}, "of_which_zero_point_kJ_mol": 4.1, "entropy_at_298_K_J_mol_K": -250.7, "parting": ["Hf–C 2.54 Å, order 0.30; summed over that group's 5 donor atoms, 1.36", "Si–Cl 2.96 Å, order 0.18"], "forming": ["Hf–Cl 2.42 Å, order 0.90", "Si–C 2.15 Å, order 0.48"], "other_bonds_between_the_two": ["Cl–Si 2.70 Å, order 0.32"], "charge_on_the_first_reactants_atoms_e": 0.19, "structure_Å": "Hf 0.00 0.00 0.00; C -0.56 -2.45 -0.42; H 0.26 -3.16 -0.45; C -1.28 -2.08 0.69; H -1.12 -2.43 1.71; C -2.28 -1.09 0.29; H -2.98 -0.60 0.96; C -2.15 -0.88 -1.07; H -2.74 -0.19 -1.68; C -1.05 -1.69 -1.58; H -1.33 -2.33 -2.43; Cl 1.32 -0.47 1.93; Cl -1.11 1.65 1.31; Cl 2.01 -0.85 -1.21; Si 2.06 -3.45 -3.46; H 2.23 -4.08 -2.13; H 3.22 -2.58 -3.77; H 1.93 -4.50 -4.50; O 0.66 -2.59 -3.47; Si 0.20 -1.05 -3.21; Cl -0.20 1.55 -1.85; O -1.17 -0.70 -4.01; Si -1.77 0.60 -4.83; H -0.72 1.60 -5.11; H -2.85 1.21 -4.00; H -2.36 0.10 -6.09; O 1.29 -0.09 -3.91; Si 2.66 0.82 -3.86; H 3.84 -0.05 -3.72; H 2.62 1.82 -2.77; H 2.71 1.52 -5.17"}], "lowest_complexes_found": [{"what": "the reactants' complex", "enthalpy_over_the_free_reactants_at_298_K_kJ_mol": {"ωB97M-V": -29.9, "PW6B95-D3(BJ)": -35.8, "PBE0-D3(BJ)": -27.5, "r²SCAN-D4": -21.1, "range": "14.7 kJ/mol, 51% of their mean size", "signs": "agree"}, "entropy_at_298_K_J_mol_K": -205.6, "parting": ["Hf–C 2.47 Å, order 0.38; summed over that group's 5 donor atoms, 1.87", "Si–Cl 2.05 Å, order 1.11"], "forming": ["Hf–Cl 4.01 Å, order 0.04", "Si–C 4.25 Å, order 0.00"], "charge_on_the_first_reactants_atoms_e": 0.05}]}], "rates": {"°C": [100, 200, 300, 400], "log10_rate_constant_cm3_per_molecule_and_s": {"ωB97M-V": [-46.1, -40.1, -36.1, -33.3], "PW6B95-D3(BJ)": [-43.6, -38.1, -34.5, -31.9], "PBE0-D3(BJ)": [-46.0, -40.0, -36.1, -33.3], "r²SCAN-D4": [-46.9, -40.7, -36.6, -33.7], "range": [3.3, 2.6, 2.1, 1.8]}, "ωB97M-V_log10_chance_per_collision": [-36.3, -30.4, -26.5, -23.7], "ωB97M-V_limited_at_300_°C_by": "a saddle", "ωB97M-V_tunnelling_factor_at_the_highest_saddle": [1.0, 1.0, 1.0, 1.0]}, "run_times": ["search over shapes, conformers and spins, with the learned potential OrbMol-v2, 3 runs (5 to 17 atoms): 17 to 55 s each on 4 vCPUs (AMD EPYC, Intel Xeon).", "ωB97X-D3(BJ) relaxations and vibrations, and single points in four functionals, in PySCF, 2 runs (5 to 14 atoms): 181 to 1,043 s each on 8 vCPUs (AMD EPYC).", "ωB97X-D3(BJ) relaxations and vibrations, and single points in four functionals, in PySCF, 2 runs (17 to 26 atoms): 846 to 2,479 s each on 16 vCPUs (AMD EPYC).", "search over shapes, conformers and spins, with the learned potential OrbMol-v2 (26 atoms): 172 s on 16 vCPUs (AMD EPYC).", "search for a reaction's path, with the learned potential OrbMol-v2, 2 runs (31 atoms): 1,116 to 2,689 s each on 16 vCPUs (AMD EPYC, Intel Xeon).", "ωB97X-D3(BJ) saddle search and vibrations, and single points in four functionals, in PySCF (31 atoms): 12,481 s on 32 vCPUs (AMD EPYC).", "ωB97X-D3(BJ) relaxation of a complex, its vibrations, and single points in four functionals, in PySCF (31 atoms): 8,936 s on 32 vCPUs (AMD EPYC)."]}